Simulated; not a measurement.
{"material": "P4/mbm Mo₃B₂(100) on R-3 CaSnF₆(01-12)", "family": "metals on semiconductors and insulators", "design": {"substrate": "CaSnF6", "film": "Mo3B2", "fit": 1}, "method": "One abrupt interface between two stoichiometric slabs in vacuum, at 0 K, with the film strained to the substrate. Indices are on the axes of each space group's standard setting. Each crystal was relaxed beforehand in r²SCAN+rVV10 in VASP. The learned potential PET-MAD ranked its faces and endings, and with D3 chose the arrangement, and but for magnetic metals and some other magnets set the film's thinning and inner displacements and each slab's far face, which DFT holds as they are. r²SCAN+rVV10 in our DFT code (PAW, 480 eV, dipole correction) relaxed up to 6 Å on each side of the interface, and the same atoms of each slab alone, for up to three pairs of endings. The values are those of the pair with the highest work of separation less the cost of its two cuts, which is the potential's less what the bare slabs gain in DFT. Band edges are those of the unstrained bulk crystals in HSE06, plus any spin–orbit shift from r²SCAN in VASP, lined up by the atoms' potentials in each slab's middle, and followed to the interface along any field there.", "check_against_measurements": {"summary": "The barriers were compared with published measurements on 249 pairs, whatever face was measured and with a pair's two barriers related by its measured gap, and were 0.45 eV off for electrons and 0.53 for holes (root mean square), with the largest misses on wide gaps. Their differences between two substrates under one metal beat predicting none, though for electrons only narrowly without the gaps of over 5 eV, but those between two metals on one substrate didn't: they were 0.44 eV off against 0.38, though 70% of those measured at 0.2 eV or more had the right sign. The works were compared with those of 62 pairs, mostly from liquid drops on ceramics or glass and then raised by 28% (the median by which the solid metals' calculated surface energies exceed their liquids' measured surface tensions), and were 0.76 J/m² too high on average, most of all on nitrides, SiC and diamond, and their differences were worse than predicting none (1.04 against 0.54 J/m²). The dipole is unchecked. Where two metals' barriers were calculated to differ by 0.65 eV or more, the measured difference was typically a third of that, so a ranking of metals is the calculation's, and may not hold in real contacts. The 25 electron barriers that were calculated at 0.6 eV or less, with 1.5 eV or more for holes, were 0.5 eV too low on average. About a fifth of the library was added after this comparison: most of its magnets, ordered alloys and semimetals, every crystal of over 24 atoms, and those with Pr, Nd or a noble gas. Eleven electron barriers with those metals, seven of them Cr's, were then 0.77 eV off, or 0.43 without Cr on BN, which was 2.2 eV too low. Three more were stopped unfinished.", "properties": {"electron barrier": {"bar": "missed, with an error in a change of substrate of 0.63 eV, against a bar of 0.40 and 1.31 for predicting no change", "least_change_taken_as_resolved": "0.65 eV"}, "hole barrier": {"bar": "missed, with an error in a change of substrate of 0.80 eV, against a bar of 0.40 and 1.71 for predicting no change", "least_change_taken_as_resolved": "0.8 eV"}}, "failed": {"a barrier's change between two metals on one substrate": "an error of 0.44 eV, against a bar of 0.40 and 0.38 for predicting no change", "work of separation": "an error in a change of 1.04 J/m², against a bar of 0.45 and 0.54 for predicting no change"}}, "known_limit": "Against measurements of liquid metals on crystals with a gap, this method's works of separation did worse than predicting no change. They are those of ideal, clean faces, and can be many times the measured ones, above all on diamond, SiC and nitrides. Our DFT code often warns that a k-mesh, which is shifted off Γ, lacks the crystal's symmetry. For 107 bulk crystals with that warning, the HSE06 gaps were within 0.1 eV of VASP's. Its effect on the slabs is untested.", "warnings": ["Nothing tests how far the two crystals would react in time, or whether this interface could be grown. Other faces, endings or oxygen contents can give very different values."], "caution": "Some of these results are doubtful; see the notes after them.", "substrate": {"formula": "CaSnF6", "space_group": "R-3", "lattice_lengths_A": [5.176, 5.176, 15.222], "face": "(01-12)", "cells_in_the_ending": 1, "outer_planes_before_relaxing": "F, F₂ at 1.2 Å, CaSn at 1.8 Å, F₂ at 2.4 Å (the cut goes through a plane of F₂, and leaves it partly filled, with F)", "on_the_relaxed_bare_face": "each element's outermost atom lies at a depth of 0.0 Å for F, 1.4 Å for Ca and 1.4 Å for Sn", "hse06_gap_eV": 7.97, "r2scan_rvv10_gap_without_spin_orbit_coupling_eV": 6.47, "spin_orbit_coupling_included": true, "bare_ionisation_energy_eV": 10.83, "bare_electron_affinity_eV": 2.86}, "film": {"formula": "Mo3B2", "space_group": "P4/mbm", "lattice_lengths_A": [6.01, 6.01, 3.142], "face": "(100)", "cells_in_the_ending": 1, "outer_planes_before_relaxing": "Mo, B at 0.7 Å, Mo at 1.0 Å, Mo at 2.0 Å", "on_the_relaxed_bare_face": "each element's outermost atom lies at a depth of 0.0 Å for Mo and 0.7 Å for B", "note": "The lattice lengths are the unstrained crystal's, and the bare levels the strained film's.", "bare_work_function_eV": 3.81}, "fit": "5 cells of Mo₃B₂(100) on 3 of CaSnF₆(01-12), with [010] along [01-1-1], in 91.4 Å² and 220 atoms; the film is strained by −1.2% and −2.0% in the plane and +1.1% along its normal", "values": {"electron_barrier_eV": 0.42, "hole_barrier_eV": 7.55, "work_of_separation_J_per_m2": 1.23, "shortest_distance_across_A": 1.99, "interface_dipole_eV": 0.53}, "standard_errors": {}, "definitions": {"electron_barrier_eV": "The substrate's conduction edge less the Fermi level.", "hole_barrier_eV": "The Fermi level less the substrate's valence edge.", "work_of_separation_J_per_m2": "The energy to part the interface into two relaxed slabs, with the film still strained.", "shortest_distance_across_A": "The shortest distance between an atom of the substrate and one of the film.", "interface_dipole_eV": "How far joining raises the film's levels against the substrate's, from where a common vacuum level puts them."}, "search": ["the learned potential PET-MAD, with D3's dispersion, relaxed 48 placings of 3 pairs of endings, and has a work of separation of 1.50 J/m² for this one", "CaSnF₆ ends, before relaxing and in one cell of its face, in F, F₂ at 1.2 Å, CaSn at 1.8 Å, F₂ at 2.4 Å (the cut goes through a plane of F₂, and leaves it partly filled, with F)", "Mo₃B₂ ends, before relaxing and in one cell of its face, in Mo, B at 0.7 Å, Mo at 1.0 Å, Mo at 2.0 Å"], "other_endings": ["in the same DFT with Mo₃B₂ ending in Mo, B at 0.4 Å, Mo at 1.0 Å, B at 1.7 Å, which ranks 0.07 J/m² behind: electron barrier 0.44 eV, hole barrier 7.53 eV, dipole +1.26 eV and work of separation 0.91 J/m², with a bare work function of 4.56 eV for Mo₃B₂ and Mo–F nearest across (its joined cell's furthest atom, of F, moved 1.73 Å; less sure, for charge in r²SCAN's own bands, a rearranged joined cell, a rearranged bare slab and the start of a reaction or of mixing)", "in the same DFT with Mo₃B₂ ending in B, Mo at 0.4 Å, Mo at 1.3 Å, B at 1.7 Å, which ranks 0.49 J/m² behind: electron barrier 0.99 eV, hole barrier 6.98 eV, dipole +0.86 eV and work of separation 0.73 J/m², with a bare work function of 4.71 eV for Mo₃B₂ and Mo–F nearest across (its joined cell's furthest atom, of F, moved 0.79 Å; less sure, for a rearranged bare slab)"], "bonding": "shortest distance across 1.99 Å (Mo–F, the film's atom first); contacts within 1.17 times their covalent radii and 0.7 Å of both atoms' shortest: Mo–F 5.5 per nm² at 1.99–2.16 Å", "structure": {"cell_A": [[0.0, 5.889, 0.0], [-15.529, 0.0, 0.0], [0.0, 0.0, 46.08]], "symbols": "F F F Ca Sn F F F F F F Ca Sn F F F F F F Ca Sn F F F F F F Ca Sn F F F F F F Ca Sn F F F F F F Ca Sn F F F F F F Ca Sn F F F F F F Ca Sn F F F F F F Ca Sn F F F F F F Ca Sn F F F F F F Ca Sn F F F F F F Ca Sn F F F F F F Ca Sn F F F F F F Ca Sn F F F F F F Ca Sn F F F B Mo Mo B Mo B Mo Mo B Mo B Mo Mo B Mo B Mo Mo B Mo B Mo Mo B Mo B Mo Mo B Mo B Mo Mo B Mo B Mo Mo B Mo B Mo Mo B Mo B Mo Mo B Mo B Mo Mo B Mo B Mo Mo B Mo B Mo Mo B Mo B Mo Mo B Mo B Mo Mo B Mo B Mo Mo B Mo B Mo Mo B Mo B Mo Mo B Mo B Mo Mo B Mo B Mo Mo B Mo", "substrate_atoms": 120, "positions_from_the_learned_potential_A": [[-6.84, 5.85, 7.06], [-8.59, 3.86, 8.18], [-9.32, 0.7, 8.24], [-10.29, 2.58, 8.86], [-7.7, 5.56, 8.75], [-6.17, 4.45, 9.37], [-6.91, 1.38, 9.4], [-8.47, 5.27, 10.56], [-9.54, 2.3, 10.91], [-5.98, 0.3, 12.1], [-6.76, 3.02, 12.11], [-7.76, 4.95, 12.69], [-10.35, 2.01, 12.69], [-8.76, 1.0, 13.28], [-9.55, 3.71, 13.29], [-5.97, 1.7, 14.48], [-6.97, 4.59, 14.77], [-8.57, 2.58, 15.96], [-9.36, 5.29, 15.96], [-10.35, 1.34, 16.55], [-7.76, 4.28, 16.55], [-6.17, 3.27, 17.14], [-6.96, 0.1, 17.15], [-8.56, 3.98, 18.34], [-9.56, 0.97, 18.63], [-5.98, 4.85, 19.82], [-6.77, 1.68, 19.83], [-7.76, 3.61, 20.42], [-10.35, 0.67, 20.42], [-8.8, 5.54, 21.09], [-9.61, 2.39, 21.05], [-6.03, 0.34, 22.19], [-7.37, 3.29, 22.56], [-9.41, 1.43, 23.66], [-9.64, 4.17, 24.17], [-11.17, 5.88, 24.19], [-8.18, 2.83, 24.27], [-6.88, 1.4, 24.64], [-7.04, 4.24, 25.09], [-8.77, 2.47, 26.12], [-1.66, 5.85, 7.06], [-3.41, 3.86, 8.18], [-4.14, 0.7, 8.24], [-5.11, 2.58, 8.86], [-2.53, 5.56, 8.75], [-0.99, 4.45, 9.37], [-1.74, 1.38, 9.4], [-3.29, 5.27, 10.56], [-4.36, 2.3, 10.91], [-0.8, 0.3, 12.1], [-1.59, 3.02, 12.11], [-2.59, 4.95, 12.69], [-5.18, 2.01, 12.69], [-3.58, 1.0, 13.28], [-4.38, 3.71, 13.29], [-0.79, 1.7, 14.48], [-1.79, 4.59, 14.77], [-3.39, 2.58, 15.96], [-4.18, 5.29, 15.96], [-5.18, 1.34, 16.55], [-2.59, 4.28, 16.55], [-0.99, 3.27, 17.14], [-1.79, 0.1, 17.15], [-3.38, 3.98, 18.34], [-4.38, 0.97, 18.63], [-0.8, 4.85, 19.82], [-1.6, 1.68, 19.83], [-2.59, 3.61, 20.42], [-5.18, 0.67, 20.42], [-3.61, 5.52, 21.06], [-4.34, 2.34, 21.05], [-0.68, 0.44, 22.28], [-2.15, 3.34, 22.95], [-3.59, 1.0, 23.69], [-4.91, 3.53, 23.45], [-5.43, 5.62, 24.22], [-3.35, 2.81, 24.4], [-2.01, 2.12, 25.73], [-3.53, 4.51, 25.36], [-4.67, 1.98, 25.82], [-12.02, 5.85, 7.06], [-13.77, 3.86, 8.18], [-14.5, 0.7, 8.24], [-15.46, 2.58, 8.86], [-12.88, 5.56, 8.75], [-11.34, 4.45, 9.37], [-12.09, 1.38, 9.4], [-13.64, 5.27, 10.56], [-14.72, 2.3, 10.91], [-11.15, 0.3, 12.1], [-11.94, 3.02, 12.11], [-12.94, 4.95, 12.69], [-15.53, 2.01, 12.69], [-13.93, 1.0, 13.28], [-14.73, 3.71, 13.29], [-11.15, 1.7, 14.48], [-12.15, 4.59, 14.77], [-13.74, 2.58, 15.96], [-14.54, 5.29, 15.96], [-15.53, 1.34, 16.55], [-12.94, 4.28, 16.55], [-11.35, 3.27, 17.14], [-12.14, 0.1, 17.15], [-13.73, 3.98, 18.34], [-14.74, 0.97, 18.63], [-11.15, 4.85, 19.82], [-11.95, 1.68, 19.83], [-12.94, 3.61, 20.42], [-15.53, 0.67, 20.42], [-14.02, 5.49, 21.19], [-14.68, 2.33, 21.08], [-11.36, 0.32, 22.06], [-12.75, 4.19, 23.46], [-13.02, 1.45, 23.82], [-15.09, 3.78, 24.63], [-14.61, 5.81, 23.84], [-13.26, 3.12, 25.32], [-11.04, 1.45, 25.86], [-12.87, 5.24, 25.7], [-15.03, 1.1, 25.8], [-2.05, 4.99, 39.02], [-3.61, 3.43, 38.72], [-3.61, 0.46, 38.02], [-2.05, 2.12, 37.58], [-2.05, 4.38, 36.85], [-2.05, 0.77, 36.28], [-3.6, 2.45, 35.8], [-3.6, 5.44, 34.88], [-2.05, 3.74, 34.53], [-2.05, 1.46, 33.85], [-2.05, 5.08, 33.17], [-3.6, 3.4, 32.8], [-3.6, 0.45, 31.86], [-2.05, 2.12, 31.5], [-2.05, 4.4, 30.83], [-2.05, 0.75, 30.09], [-3.61, 2.44, 29.74], [-3.6, 5.43, 28.87], [-2.06, 3.71, 28.58], [-2.03, 1.59, 27.8], [-5.16, 4.99, 39.02], [-6.71, 3.43, 38.72], [-6.71, 0.46, 38.02], [-5.16, 2.12, 37.58], [-5.16, 4.38, 36.85], [-5.16, 0.77, 36.28], [-6.71, 2.45, 35.8], [-6.71, 5.44, 34.88], [-5.16, 3.74, 34.53], [-5.16, 1.46, 33.85], [-5.15, 5.08, 33.17], [-6.71, 3.4, 32.81], [-6.7, 0.45, 31.88], [-5.15, 2.13, 31.51], [-5.15, 4.41, 30.83], [-5.16, 0.76, 30.1], [-6.71, 2.45, 29.75], [-6.71, 5.45, 28.88], [-5.17, 3.72, 28.59], [-5.06, 1.61, 27.82], [-8.26, 4.99, 39.02], [-9.82, 3.43, 38.72], [-9.82, 0.46, 38.02], [-8.26, 2.12, 37.58], [-8.26, 4.38, 36.85], [-8.26, 0.77, 36.28], [-9.81, 2.45, 35.8], [-9.82, 5.44, 34.88], [-8.26, 3.74, 34.53], [-8.26, 1.46, 33.85], [-8.26, 5.08, 33.18], [-9.82, 3.4, 32.8], [-9.82, 0.46, 31.87], [-8.26, 2.13, 31.52], [-8.26, 4.42, 30.86], [-8.25, 0.76, 30.13], [-9.81, 2.44, 29.76], [-9.81, 5.43, 28.91], [-8.25, 3.76, 28.66], [-8.28, 1.59, 27.88], [-11.37, 4.99, 39.02], [-12.92, 3.43, 38.72], [-12.92, 0.46, 38.02], [-11.37, 2.12, 37.58], [-11.37, 4.38, 36.85], [-11.37, 0.77, 36.28], [-12.92, 2.45, 35.8], [-12.92, 5.44, 34.88], [-11.37, 3.74, 34.53], [-11.37, 1.46, 33.85], [-11.37, 5.08, 33.17], [-12.92, 3.4, 32.8], [-12.93, 0.45, 31.85], [-11.37, 2.13, 31.51], [-11.38, 4.41, 30.83], [-11.38, 0.76, 30.1], [-12.93, 2.45, 29.75], [-12.93, 5.43, 28.84], [-11.37, 3.68, 28.59], [-11.34, 1.54, 27.81], [-14.47, 4.99, 39.02], [-0.5, 3.43, 38.72], [-0.5, 0.46, 38.02], [-14.47, 2.12, 37.58], [-14.48, 4.38, 36.85], [-14.47, 0.77, 36.28], [-0.5, 2.45, 35.8], [-0.5, 5.44, 34.88], [-14.47, 3.74, 34.53], [-14.48, 1.46, 33.85], [-14.48, 5.08, 33.16], [-0.5, 3.4, 32.79], [-0.5, 0.45, 31.86], [-14.48, 2.12, 31.5], [-14.48, 4.4, 30.81], [-14.47, 0.75, 30.07], [-0.5, 2.42, 29.72], [-0.5, 5.39, 28.88], [-14.48, 3.65, 28.55], [-14.55, 1.48, 27.73]], "relaxed_positions_A": [[-6.84, 5.85, 7.06], [-8.59, 3.86, 8.18], [-9.32, 0.7, 8.24], [-10.29, 2.58, 8.86], [-7.7, 5.56, 8.75], [-6.17, 4.45, 9.37], [-6.91, 1.38, 9.4], [-8.47, 5.27, 10.56], [-9.54, 2.3, 10.91], [-5.98, 0.3, 12.1], [-6.76, 3.02, 12.11], [-7.76, 4.95, 12.69], [-10.35, 2.01, 12.69], [-8.76, 1.0, 13.28], [-9.55, 3.71, 13.29], [-5.97, 1.7, 14.48], [-6.97, 4.59, 14.77], [-8.57, 2.58, 15.96], [-9.36, 5.29, 15.96], [-10.35, 1.34, 16.55], [-7.76, 4.28, 16.55], [-6.17, 3.27, 17.14], [-6.96, 0.1, 17.15], [-8.56, 3.98, 18.34], [-9.56, 0.97, 18.63], [-5.98, 4.85, 19.82], [-6.77, 1.68, 19.83], [-7.76, 3.61, 20.42], [-10.35, 0.67, 20.42], [-8.77, 5.56, 21.01], [-9.63, 2.42, 20.95], [-5.95, 0.3, 22.18], [-7.43, 3.26, 22.5], [-9.49, 1.47, 23.57], [-9.71, 4.18, 24.06], [-11.25, 5.89, 24.2], [-8.26, 2.85, 24.22], [-6.96, 1.39, 24.47], [-7.09, 4.26, 24.97], [-8.77, 2.44, 26.07], [-1.66, 5.85, 7.06], [-3.41, 3.86, 8.18], [-4.14, 0.7, 8.24], [-5.11, 2.58, 8.86], [-2.53, 5.56, 8.75], [-0.99, 4.45, 9.37], [-1.74, 1.38, 9.4], [-3.29, 5.27, 10.56], [-4.36, 2.3, 10.91], [-0.8, 0.3, 12.1], [-1.59, 3.02, 12.11], [-2.59, 4.95, 12.69], [-5.18, 2.01, 12.69], [-3.58, 1.0, 13.28], [-4.38, 3.71, 13.29], [-0.79, 1.7, 14.48], [-1.79, 4.59, 14.77], [-3.39, 2.58, 15.96], [-4.18, 5.29, 15.96], [-5.18, 1.34, 16.55], [-2.59, 4.28, 16.55], [-0.99, 3.27, 17.14], [-1.79, 0.1, 17.15], [-3.38, 3.98, 18.34], [-4.38, 0.97, 18.63], [-0.8, 4.85, 19.82], [-1.6, 1.68, 19.83], [-2.59, 3.61, 20.42], [-5.18, 0.67, 20.42], [-3.54, 5.56, 20.92], [-4.37, 2.38, 20.96], [-0.62, 0.4, 22.26], [-2.23, 3.3, 22.82], [-3.63, 1.02, 23.57], [-4.91, 3.6, 23.4], [-5.41, 5.66, 24.36], [-3.39, 2.8, 24.35], [-2.08, 2.08, 25.67], [-3.48, 4.54, 25.27], [-4.74, 1.94, 25.7], [-12.02, 5.85, 7.06], [-13.77, 3.86, 8.18], [-14.5, 0.7, 8.24], [-15.46, 2.58, 8.86], [-12.88, 5.56, 8.75], [-11.34, 4.45, 9.37], [-12.09, 1.38, 9.4], [-13.64, 5.27, 10.56], [-14.72, 2.3, 10.91], [-11.15, 0.3, 12.1], [-11.94, 3.02, 12.11], [-12.94, 4.95, 12.69], [-15.53, 2.01, 12.69], [-13.93, 1.0, 13.28], [-14.73, 3.71, 13.29], [-11.15, 1.7, 14.48], [-12.15, 4.59, 14.77], [-13.74, 2.58, 15.96], [-14.54, 5.29, 15.96], [-15.53, 1.34, 16.55], [-12.94, 4.28, 16.55], [-11.35, 3.27, 17.14], [-12.14, 0.1, 17.15], [-13.73, 3.98, 18.34], [-14.74, 0.97, 18.63], [-11.15, 4.85, 19.82], [-11.95, 1.68, 19.83], [-12.94, 3.61, 20.42], [-15.53, 0.67, 20.42], [-13.95, 5.53, 21.01], [-14.72, 2.38, 20.99], [-11.34, 0.3, 22.03], [-12.84, 4.29, 23.35], [-13.08, 1.5, 23.75], [-15.13, 3.79, 24.62], [-14.63, 5.84, 23.97], [-13.29, 3.16, 25.36], [-11.08, 1.46, 25.82], [-13.0, 5.34, 25.6], [-15.04, 1.24, 25.76], [-2.03, 4.98, 39.02], [-3.59, 3.42, 38.72], [-3.59, 0.45, 38.02], [-2.03, 2.11, 37.58], [-2.03, 4.38, 36.85], [-2.03, 0.76, 36.28], [-3.58, 2.44, 35.8], [-3.58, 5.43, 34.88], [-2.03, 3.73, 34.53], [-2.03, 1.46, 33.85], [-2.03, 5.07, 33.17], [-3.58, 3.39, 32.79], [-3.58, 0.44, 31.86], [-2.03, 2.11, 31.5], [-2.03, 4.38, 30.8], [-2.03, 0.77, 30.1], [-3.58, 2.45, 29.72], [-3.58, 5.46, 28.89], [-2.03, 3.68, 28.57], [-2.05, 1.58, 27.77], [-5.14, 4.98, 39.02], [-6.69, 3.42, 38.72], [-6.69, 0.45, 38.02], [-5.14, 2.11, 37.58], [-5.14, 4.38, 36.85], [-5.14, 0.76, 36.28], [-6.69, 2.44, 35.8], [-6.69, 5.43, 34.88], [-5.14, 3.73, 34.53], [-5.14, 1.46, 33.85], [-5.13, 5.07, 33.17], [-6.69, 3.39, 32.79], [-6.69, 0.44, 31.87], [-5.14, 2.11, 31.5], [-5.13, 4.39, 30.8], [-5.14, 0.77, 30.11], [-6.69, 2.45, 29.72], [-6.68, 5.46, 28.89], [-5.14, 3.7, 28.57], [-5.06, 1.58, 27.79], [-8.24, 4.98, 39.02], [-9.8, 3.42, 38.72], [-9.8, 0.45, 38.02], [-8.24, 2.11, 37.58], [-8.24, 4.38, 36.85], [-8.24, 0.76, 36.28], [-9.8, 2.44, 35.8], [-9.8, 5.43, 34.88], [-8.24, 3.73, 34.53], [-8.24, 1.46, 33.85], [-8.24, 5.07, 33.18], [-9.8, 3.39, 32.79], [-9.8, 0.44, 31.87], [-8.24, 2.11, 31.52], [-8.23, 4.39, 30.83], [-8.23, 0.77, 30.14], [-9.79, 2.44, 29.74], [-9.79, 5.45, 28.93], [-8.24, 3.72, 28.63], [-8.26, 1.58, 27.86], [-11.35, 4.98, 39.02], [-12.9, 3.42, 38.72], [-12.9, 0.45, 38.02], [-11.35, 2.11, 37.58], [-11.35, 4.38, 36.85], [-11.35, 0.76, 36.28], [-12.9, 2.44, 35.8], [-12.9, 5.43, 34.88], [-11.35, 3.73, 34.53], [-11.35, 1.46, 33.85], [-11.35, 5.07, 33.17], [-12.91, 3.39, 32.79], [-12.91, 0.43, 31.86], [-11.36, 2.11, 31.51], [-11.36, 4.38, 30.8], [-11.36, 0.77, 30.11], [-12.9, 2.44, 29.72], [-12.9, 5.45, 28.87], [-11.34, 3.67, 28.56], [-11.33, 1.52, 27.8], [-14.45, 4.98, 39.02], [-0.48, 3.42, 38.72], [-0.48, 0.45, 38.02], [-14.45, 2.11, 37.58], [-14.46, 4.38, 36.85], [-14.46, 0.76, 36.28], [-0.48, 2.44, 35.8], [-0.48, 5.43, 34.88], [-14.46, 3.73, 34.53], [-14.46, 1.46, 33.85], [-14.46, 5.07, 33.17], [-0.48, 3.39, 32.78], [-0.48, 0.43, 31.86], [-14.46, 2.11, 31.5], [-14.46, 4.38, 30.78], [-14.45, 0.77, 30.09], [-0.48, 2.43, 29.72], [-0.49, 5.43, 28.9], [-14.46, 3.64, 28.51], [-14.53, 1.48, 27.74]], "largest_force_eV_per_A": 0.067}, "notes_on_the_results": {"warnings": ["CaSnF₆'s bare levels, and so the dipole, are those of its partly filled plane, and may be far from a real surface's. So may the line-up, where the crystals hardly bond.", "The joined cell has rearranged, moving an atom of F in CaSnF₆ by 1.9 Å, and another search could end elsewhere.", "The crystals have begun to react or mix, and the values include that. These atoms have lost at least half of their shortest bonds to their own crystal, and are bonded to the other: 1 F of CaSnF₆ (from Ca to Mo) and 2 F of CaSnF₆ (from Sn to Mo).", "Alone, the slab of CaSnF₆ has rearranged, moving an atom of F by 1.6 Å. Its bare levels are that slab's, and the work is measured against it."]}, "run_times": ["structure search with the learned potential PET-MAD and D3 (220 atoms): 968 s on 16 vCPUs (AMD EPYC).", "r²SCAN+rVV10 potentials and edges of a bulk crystal in our DFT code (8 atoms): 6 s on 16 vCPUs (AMD EPYC).", "HSE06 band edges of a bulk crystal in our DFT code (8 atoms): 7 s on 16 vCPUs (AMD EPYC).", "r²SCAN+rVV10 relaxation of a slab in our DFT code, 7 runs (100 to 220 atoms): 113 to 2,963 s each on 16 vCPUs (Intel Xeon).", "r²SCAN+rVV10 single point of a slab in our DFT code, 3 runs (220 atoms): 172 to 369 s each on 60 vCPUs (AMD EPYC, Intel Xeon).", "r²SCAN+rVV10 single point of a slab in our DFT code, 4 runs (100 to 120 atoms): 56 to 243 s each on 16 vCPUs (Intel Xeon)."]}